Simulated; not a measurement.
{"material": "P6/mmm NdGa₂(10-11) on F-43m BAs(110)", "family": "metals on semiconductors and insulators", "design": {"substrate": "BAs", "film": "NdGa2", "fit": 1}, "method": "One abrupt interface between two stoichiometric slabs in vacuum, at 0 K, with the film strained to the substrate. Indices are on the axes of each space group's standard setting. Each crystal was relaxed beforehand in r²SCAN+rVV10 in VASP. The learned potential PET-MAD ranked its faces and endings, and with D3 chose the arrangement, and but for magnetic metals and some other magnets set the film's thinning and inner displacements and each slab's far face, which DFT holds as they are. r²SCAN+rVV10 in our DFT code (PAW, 480 eV, dipole correction) relaxed up to 6 Å on each side of the interface, and the same atoms of each slab alone, for up to three pairs of endings. The values are those of the pair with the highest work of separation less the cost of its two cuts, which is the potential's less what the bare slabs gain in DFT. Band edges are those of the unstrained bulk crystals in HSE06, plus any spin–orbit shift from r²SCAN in VASP, lined up by the atoms' potentials in each slab's middle, and followed to the interface along any field there.", "check_against_measurements": {"summary": "The barriers were compared with published measurements on 249 pairs, whatever face was measured and with a pair's two barriers related by its measured gap, and were 0.45 eV off for electrons and 0.53 for holes (root mean square), with the largest misses on wide gaps. Their differences between two substrates under one metal beat predicting none, though for electrons only narrowly without the gaps of over 5 eV, but those between two metals on one substrate didn't: they were 0.44 eV off against 0.38, though 70% of those measured at 0.2 eV or more had the right sign. The works were compared with those of 62 pairs, mostly from liquid drops on ceramics or glass and then raised by 28% (the median by which the solid metals' calculated surface energies exceed their liquids' measured surface tensions), and were 0.76 J/m² too high on average, most of all on nitrides, SiC and diamond, and their differences were worse than predicting none (1.04 against 0.54 J/m²). The dipole is unchecked. Where two metals' barriers were calculated to differ by 0.65 eV or more, the measured difference was typically a third of that, so a ranking of metals is the calculation's, and may not hold in real contacts. The 25 electron barriers that were calculated at 0.6 eV or less, with 1.5 eV or more for holes, were 0.5 eV too low on average. About a fifth of the library was added after this comparison: most of its magnets, ordered alloys and semimetals, every crystal of over 24 atoms, and those with Pr, Nd or a noble gas. Eleven electron barriers with those metals, seven of them Cr's, were then 0.77 eV off, or 0.43 without Cr on BN, which was 2.2 eV too low. Three more were stopped unfinished.", "properties": {"electron barrier": {"bar": "missed, with an error in a change of substrate of 0.63 eV, against a bar of 0.40 and 1.31 for predicting no change", "least_change_taken_as_resolved": "0.65 eV"}, "hole barrier": {"bar": "missed, with an error in a change of substrate of 0.80 eV, against a bar of 0.40 and 1.71 for predicting no change", "least_change_taken_as_resolved": "0.8 eV"}}, "failed": {"a barrier's change between two metals on one substrate": "an error of 0.44 eV, against a bar of 0.40 and 0.38 for predicting no change", "work of separation": "an error in a change of 1.04 J/m², against a bar of 0.45 and 0.54 for predicting no change"}}, "known_limit": "Against measurements of liquid metals on crystals with a gap, this method's works of separation did worse than predicting no change. They are those of ideal, clean faces, and can be many times the measured ones, above all on diamond, SiC and nitrides. Our DFT code often warns that a k-mesh, which is shifted off Γ, lacks the crystal's symmetry. For 107 bulk crystals with that warning, the HSE06 gaps were within 0.1 eV of VASP's. Its effect on the slabs is untested.", "warnings": ["The 4f electrons of Nd are held in the core, as for a trivalent atom, by pslibrary's PAW files with an added f projector that was set by agreement with VASP.", "Nothing tests how far the two crystals would react in time, or whether this interface could be grown. Other faces, endings or oxygen contents can give very different values."], "caution": "Some of these results are doubtful; see the notes after them.", "substrate": {"formula": "BAs", "space_group": "F-43m", "lattice_lengths_A": [4.78, 4.78, 4.78], "face": "(110)", "cells_in_the_ending": 1, "outer_planes_before_relaxing": "BAs, BAs at 1.7 Å", "on_the_relaxed_bare_face": "each element's outermost atom lies at a depth of 0.0 Å for As and 0.5 Å for B", "hse06_gap_eV": 1.75, "r2scan_rvv10_gap_without_spin_orbit_coupling_eV": 1.34, "spin_orbit_coupling_included": true, "bare_ionisation_energy_eV": 5.45, "bare_electron_affinity_eV": 3.69}, "film": {"formula": "NdGa2", "space_group": "P6/mmm", "lattice_lengths_A": [4.232, 4.232, 4.293], "face": "(10-11)", "cells_in_the_ending": 1, "outer_planes_before_relaxing": "Ga, Nd at 0.5 Å, Ga at 0.9 Å, Ga at 2.8 Å", "on_the_relaxed_bare_face": "each element's outermost atom lies at a depth of 0.0 Å for Ga and 0.3 Å for Nd", "note": "The lattice lengths are the unstrained crystal's, and the bare levels the strained film's.", "bare_work_function_eV": 3.93}, "fit": "4 cells of NdGa₂(10-11) on 6 of BAs(110), with [1-210] along [1-1-1], in 97.0 Å² and 228 atoms; the film is strained by +3.7% and −2.2% in the plane and −0.2% along its normal", "values": {"electron_barrier_eV": 1.44, "hole_barrier_eV": 0.32, "work_of_separation_J_per_m2": 1.6, "shortest_distance_across_A": 2.18, "interface_dipole_eV": -1.2}, "standard_errors": {}, "definitions": {"electron_barrier_eV": "The substrate's conduction edge less the Fermi level.", "hole_barrier_eV": "The Fermi level less the substrate's valence edge.", "work_of_separation_J_per_m2": "The energy to part the interface into two relaxed slabs, with the film still strained.", "shortest_distance_across_A": "The shortest distance between an atom of the substrate and one of the film.", "interface_dipole_eV": "How far joining raises the film's levels against the substrate's, from where a common vacuum level puts them."}, "search": ["the learned potential PET-MAD, with D3's dispersion, relaxed 32 placings, and has a work of separation of 1.74 J/m² for this one", "BAs ends, before relaxing and in one cell of its face, in BAs, BAs at 1.7 Å", "NdGa₂ ends, before relaxing and in one cell of its face, in Ga, Nd at 0.5 Å, Ga at 0.9 Å, Ga at 2.8 Å", "the potential has no spin, and was given La in place of Nd"], "other_endings": [], "bonding": "shortest distance across 2.18 Å (Ga–B, the film's atom first); contacts within 1.17 times their covalent radii and 0.7 Å of both atoms' shortest: Ga–B 3.1 per nm² at 2.18–2.30 Å, Ga–As 3.1 per nm² at 2.45–2.58 Å, Nd–B 4.1 per nm² at 2.67–3.11 Å, Nd–As 5.2 per nm² at 2.75–3.24 Å", "structure": {"cell_A": [[6.761, 4.78, 0.0], [-6.761, 9.561, 0.0], [0.0, 0.0, 50.4]], "symbols": "B As B As B As B As B As B As B As B As B As B As B As B As B As B As B As B As B As B As B As B As B As B As B As B As B As B As B As B As B As B As B As B As B As B As B As B As B As B As B As B As B As B As B As B As B As B As B As B As B As B As B As B As B As B As B As B As B As B As B As B As B As B As B As B As B As B As B As B As B As B As B As B As B As B As B As B As B As B As B As B As B As B As B As B As Ga Nd Ga Ga Nd Ga Ga Nd Ga Ga Nd Ga Ga Nd Ga Ga Nd Ga Ga Nd Ga Ga Nd Ga Ga Nd Ga Ga Nd Ga Ga Nd Ga Ga Nd Ga Ga Nd Ga Ga Nd Ga Ga Nd Ga Ga Nd Ga Ga Nd Ga Ga Nd Ga Ga Nd Ga Ga Nd Ga", "substrate_atoms": 168, "positions_from_the_learned_potential_A": [[-1.69, 6.9, 7.7], [-3.38, 5.9, 7.17], [-3.38, 9.56, 9.0], [-1.69, 8.39, 9.01], [-1.69, 7.16, 10.71], [-3.38, 5.97, 10.7], [-3.38, 4.78, 12.39], [-1.69, 8.37, 12.39], [-1.69, 7.17, 14.08], [-3.38, 5.98, 14.08], [-3.38, 4.78, 15.77], [-1.69, 8.37, 15.77], [-1.69, 7.17, 17.46], [-3.38, 5.98, 17.46], [-3.38, 9.56, 19.15], [-1.69, 8.37, 19.15], [-1.69, 7.17, 20.84], [-3.38, 5.98, 20.84], [-3.38, 4.78, 22.53], [-1.69, 8.37, 22.53], [-1.69, 7.17, 24.22], [-3.38, 5.98, 24.22], [-3.38, 4.79, 25.92], [-1.7, 8.38, 25.89], [-1.71, 7.18, 27.55], [-3.41, 6.0, 27.63], [3.33, 9.53, 29.26], [-1.64, 8.33, 29.29], [-1.69, 11.68, 7.7], [-3.38, 10.68, 7.17], [3.38, 4.78, 9.0], [5.07, 3.61, 9.01], [-1.69, 11.94, 10.71], [-3.38, 10.75, 10.7], [-3.38, 9.56, 12.39], [-1.69, 13.15, 12.39], [-1.69, 11.95, 14.08], [-3.38, 10.76, 14.08], [-3.38, 9.56, 15.77], [5.07, 3.59, 15.77], [-1.69, 11.95, 17.46], [-3.38, 10.76, 17.46], [3.38, 4.78, 19.15], [5.07, 3.59, 19.15], [-1.69, 11.95, 20.84], [-3.38, 10.76, 20.84], [-3.38, 9.56, 22.53], [5.07, 3.59, 22.53], [-1.69, 11.95, 24.22], [-3.38, 10.76, 24.22], [-3.39, 9.56, 25.93], [-1.69, 13.13, 25.9], [-1.68, 11.9, 27.57], [-3.38, 10.74, 27.67], [-3.41, 9.56, 29.42], [-1.61, 13.14, 29.21], [1.69, 2.12, 7.7], [-0.0, 1.12, 7.17], [-0.0, 4.78, 9.0], [1.69, 3.61, 9.01], [1.69, 2.38, 10.71], [0.0, 1.19, 10.7], [0.0, 0.0, 12.39], [1.69, 3.59, 12.39], [1.69, 2.39, 14.08], [0.0, 1.2, 14.08], [0.0, 0.0, 15.77], [1.69, 3.59, 15.77], [1.69, 2.39, 17.46], [0.0, 1.2, 17.46], [-0.0, 4.78, 19.15], [1.69, 3.59, 19.15], [1.69, 2.39, 20.84], [0.0, 1.2, 20.84], [0.0, 0.0, 22.53], [1.69, 3.59, 22.53], [1.69, 2.39, 24.22], [-0.0, 1.2, 24.22], [6.75, 4.78, 25.9], [1.7, 3.59, 25.88], [1.67, 2.38, 27.54], [-0.01, 1.22, 27.56], [0.01, 0.08, 29.23], [1.63, 3.62, 29.13], [1.69, 6.9, 7.7], [-0.0, 5.9, 7.17], [-0.0, 9.56, 9.0], [1.69, 8.39, 9.01], [1.69, 7.16, 10.71], [0.0, 5.97, 10.7], [0.0, 4.78, 12.39], [1.69, 8.37, 12.39], [1.69, 7.17, 14.08], [0.0, 5.98, 14.08], [0.0, 4.78, 15.77], [1.69, 8.37, 15.77], [1.69, 7.17, 17.46], [0.0, 5.98, 17.46], [0.0, 9.56, 19.15], [1.69, 8.37, 19.15], [1.69, 7.17, 20.84], [0.0, 5.98, 20.84], [0.0, 4.78, 22.53], [1.69, 8.37, 22.53], [1.69, 7.17, 24.22], [-0.0, 5.98, 24.22], [-0.0, 4.76, 25.88], [1.71, 8.36, 25.91], [1.71, 7.09, 27.54], [-0.02, 6.0, 27.52], [-0.06, 4.91, 29.21], [1.69, 8.27, 29.24], [1.69, 11.68, 7.7], [-0.0, 10.68, 7.17], [-0.0, 14.34, 9.0], [-5.07, 8.39, 9.01], [1.69, 11.94, 10.71], [0.0, 10.75, 10.7], [0.0, 9.56, 12.39], [-5.07, 8.37, 12.39], [-5.07, 7.17, 14.08], [0.0, 10.76, 14.08], [0.0, 9.56, 15.77], [-5.07, 8.37, 15.77], [1.69, 11.95, 17.46], [-0.0, 10.76, 17.46], [-0.0, 14.34, 19.15], [-5.07, 8.37, 19.15], [-5.07, 7.17, 20.84], [-0.0, 10.76, 20.84], [0.0, 9.56, 22.53], [-5.07, 8.37, 22.53], [-5.07, 7.17, 24.22], [-0.0, 10.76, 24.22], [0.01, 9.54, 25.89], [-5.08, 8.37, 25.9], [1.68, 11.96, 27.57], [0.02, 10.73, 27.58], [0.06, 9.46, 29.15], [-5.16, 8.34, 29.27], [5.07, 6.9, 7.7], [3.38, 5.9, 7.17], [3.38, 9.56, 9.0], [-1.69, 3.61, 9.01], [5.07, 7.16, 10.71], [3.38, 5.97, 10.7], [3.38, 4.78, 12.39], [-1.69, 3.59, 12.39], [-1.69, 2.39, 14.08], [3.38, 5.98, 14.08], [3.38, 4.78, 15.77], [-1.69, 3.59, 15.77], [5.07, 7.17, 17.46], [3.38, 5.98, 17.46], [3.38, 9.56, 19.15], [-1.69, 3.59, 19.15], [-1.69, 2.39, 20.84], [3.38, 5.98, 20.84], [3.38, 4.78, 22.53], [-1.69, 3.59, 22.53], [5.07, 7.17, 24.22], [3.38, 5.98, 24.22], [3.39, 4.77, 25.93], [-1.7, 3.59, 25.9], [-1.68, 2.42, 27.6], [3.41, 5.96, 27.67], [3.38, 4.67, 29.32], [-1.67, 3.65, 29.28], [5.4, 5.32, 43.23], [-5.12, 9.45, 42.98], [-0.32, 2.66, 42.6], [0.46, 12.32, 40.61], [5.25, 5.56, 40.07], [-5.19, 9.55, 39.76], [0.78, 1.12, 37.7], [0.49, 12.28, 37.29], [5.28, 5.51, 36.87], [-3.99, 7.98, 34.92], [0.92, 1.13, 34.36], [0.57, 12.23, 34.02], [-0.63, 13.77, 32.52], [-3.74, 7.78, 31.7], [0.52, 1.1, 31.06], [-3.05, 6.51, 43.23], [-0.05, 5.86, 42.98], [-2.01, 8.64, 42.6], [-1.23, 3.96, 40.61], [-3.2, 6.76, 40.07], [-0.12, 5.97, 39.76], [-0.91, 7.1, 37.7], [-1.2, 3.92, 37.29], [-3.17, 6.7, 36.87], [1.03, 4.37, 34.95], [-0.85, 7.12, 34.43], [-1.17, 3.77, 34.11], [-2.12, 5.2, 32.43], [0.97, 4.19, 31.77], [-0.7, 6.45, 30.78], [2.02, 2.93, 43.23], [-1.74, 11.84, 42.98], [3.06, 5.05, 42.6], [-2.93, 9.93, 40.61], [1.87, 3.17, 40.07], [-1.81, 11.94, 39.76], [4.16, 3.51, 37.7], [-2.89, 9.89, 37.29], [1.9, 3.12, 36.87], [-0.66, 10.32, 34.86], [4.09, 3.42, 34.54], [-2.78, 9.82, 33.78], [-3.78, 10.84, 31.43], [-0.65, 10.68, 31.44], [3.99, 3.56, 31.38], [0.33, 8.9, 43.23], [3.33, 8.25, 42.98], [1.37, 11.03, 42.6], [2.15, 6.35, 40.61], [0.18, 9.15, 40.07], [3.26, 8.36, 39.76], [2.47, 9.49, 37.7], [2.18, 6.31, 37.29], [0.21, 9.09, 36.87], [4.48, 6.53, 34.79], [2.44, 9.45, 34.41], [2.2, 6.28, 33.94], [1.15, 7.69, 31.96], [4.29, 6.64, 31.53], [2.48, 9.71, 31.29]], "relaxed_positions_A": [[-1.69, 6.9, 7.7], [-3.38, 5.9, 7.17], [-3.38, 9.56, 9.0], [-1.69, 8.39, 9.01], [-1.69, 7.16, 10.71], [-3.38, 5.97, 10.7], [-3.38, 4.78, 12.39], [-1.69, 8.37, 12.39], [-1.69, 7.17, 14.08], [-3.38, 5.98, 14.08], [-3.38, 4.78, 15.77], [-1.69, 8.37, 15.77], [-1.69, 7.17, 17.46], [-3.38, 5.98, 17.46], [-3.38, 9.56, 19.15], [-1.69, 8.37, 19.15], [-1.69, 7.17, 20.84], [-3.38, 5.98, 20.84], [-3.38, 4.78, 22.53], [-1.69, 8.37, 22.53], [-1.69, 7.17, 24.22], [-3.38, 5.98, 24.22], [-3.38, 4.79, 25.92], [-1.7, 8.39, 25.9], [-1.7, 7.18, 27.55], [-3.4, 6.01, 27.62], [3.35, 9.53, 29.23], [-1.63, 8.35, 29.3], [-1.69, 11.68, 7.7], [-3.38, 10.68, 7.17], [3.38, 4.78, 9.0], [5.07, 3.61, 9.01], [-1.69, 11.94, 10.71], [-3.38, 10.75, 10.7], [-3.38, 9.56, 12.39], [-1.69, 13.15, 12.39], [-1.69, 11.95, 14.08], [-3.38, 10.76, 14.08], [-3.38, 9.56, 15.77], [5.07, 3.59, 15.77], [-1.69, 11.95, 17.46], [-3.38, 10.76, 17.46], [3.38, 4.78, 19.15], [5.07, 3.59, 19.15], [-1.69, 11.95, 20.84], [-3.38, 10.76, 20.84], [-3.38, 9.56, 22.53], [5.07, 3.59, 22.53], [-1.69, 11.95, 24.22], [-3.38, 10.76, 24.22], [-3.39, 9.57, 25.94], [-1.69, 13.13, 25.91], [-1.68, 11.9, 27.58], [-3.38, 10.74, 27.69], [-3.41, 9.56, 29.45], [-1.61, 13.14, 29.22], [1.69, 2.12, 7.7], [-0.0, 1.12, 7.17], [-0.0, 4.78, 9.0], [1.69, 3.61, 9.01], [1.69, 2.38, 10.71], [0.0, 1.19, 10.7], [0.0, 0.0, 12.39], [1.69, 3.59, 12.39], [1.69, 2.39, 14.08], [0.0, 1.2, 14.08], [0.0, 0.0, 15.77], [1.69, 3.59, 15.77], [1.69, 2.39, 17.46], [0.0, 1.2, 17.46], [0.0, 4.78, 19.15], [1.69, 3.59, 19.15], [1.69, 2.39, 20.84], [0.0, 1.2, 20.84], [0.0, 0.0, 22.53], [1.69, 3.59, 22.53], [1.69, 2.39, 24.22], [0.0, 1.2, 24.22], [6.75, 4.78, 25.91], [1.7, 3.59, 25.89], [1.67, 2.37, 27.55], [-0.01, 1.21, 27.58], [0.02, 0.09, 29.28], [1.65, 3.62, 29.15], [1.69, 6.9, 7.7], [-0.0, 5.9, 7.17], [-0.0, 9.56, 9.0], [1.69, 8.39, 9.01], [1.69, 7.16, 10.71], [0.0, 5.97, 10.7], [0.0, 4.78, 12.39], [1.69, 8.37, 12.39], [1.69, 7.17, 14.08], [0.0, 5.98, 14.08], [0.0, 4.78, 15.77], [1.69, 8.37, 15.77], [1.69, 7.17, 17.46], [0.0, 5.98, 17.46], [0.0, 9.56, 19.15], [1.69, 8.37, 19.15], [1.69, 7.17, 20.84], [0.0, 5.98, 20.84], [0.0, 4.78, 22.53], [1.69, 8.37, 22.53], [1.69, 7.17, 24.22], [0.0, 5.98, 24.22], [-0.0, 4.77, 25.89], [1.71, 8.37, 25.91], [1.71, 7.09, 27.55], [-0.02, 5.99, 27.56], [-0.07, 4.9, 29.26], [1.69, 8.31, 29.21], [1.69, 11.68, 7.7], [-0.0, 10.68, 7.17], [-0.0, 14.34, 9.0], [-5.07, 8.39, 9.01], [1.69, 11.94, 10.71], [0.0, 10.75, 10.7], [0.0, 9.56, 12.39], [-5.07, 8.37, 12.39], [-5.07, 7.17, 14.08], [0.0, 10.76, 14.08], [0.0, 9.56, 15.77], [-5.07, 8.37, 15.77], [1.69, 11.95, 17.46], [0.0, 10.76, 17.46], [0.0, 14.34, 19.15], [-5.07, 8.37, 19.15], [-5.07, 7.17, 20.84], [0.0, 10.76, 20.84], [0.0, 9.56, 22.53], [-5.07, 8.37, 22.53], [-5.07, 7.17, 24.22], [0.0, 10.76, 24.22], [0.01, 9.55, 25.9], [-5.08, 8.38, 25.9], [1.68, 11.97, 27.58], [0.02, 10.74, 27.58], [0.07, 9.51, 29.19], [-5.15, 8.35, 29.29], [5.07, 6.9, 7.7], [3.38, 5.9, 7.17], [3.38, 9.56, 9.0], [-1.69, 3.61, 9.01], [5.07, 7.16, 10.71], [3.38, 5.97, 10.7], [3.38, 4.78, 12.39], [-1.69, 3.59, 12.39], [-1.69, 2.39, 14.08], [3.38, 5.98, 14.08], [3.38, 4.78, 15.77], [-1.69, 3.59, 15.77], [5.07, 7.17, 17.46], [3.38, 5.98, 17.46], [3.38, 9.56, 19.15], [-1.69, 3.59, 19.15], [-1.69, 2.39, 20.84], [3.38, 5.98, 20.84], [3.38, 4.78, 22.53], [-1.69, 3.59, 22.53], [5.07, 7.17, 24.22], [3.38, 5.98, 24.22], [3.4, 4.77, 25.94], [-1.7, 3.59, 25.91], [-1.68, 2.42, 27.6], [3.42, 5.97, 27.67], [3.39, 4.68, 29.33], [-1.68, 3.62, 29.32], [5.42, 5.26, 43.09], [-5.11, 9.39, 42.84], [-0.31, 2.6, 42.47], [0.47, 12.27, 40.48], [5.26, 5.51, 39.93], [-5.18, 9.5, 39.62], [0.79, 1.07, 37.56], [0.5, 12.23, 37.15], [5.3, 5.45, 36.74], [-4.02, 7.97, 34.87], [0.85, 1.12, 34.29], [0.61, 12.13, 33.89], [-0.53, 13.66, 32.4], [-3.75, 7.76, 31.69], [0.5, 1.18, 31.09], [-3.03, 6.46, 43.09], [-0.04, 5.81, 42.84], [-2.0, 8.58, 42.47], [-1.22, 3.9, 40.48], [-3.19, 6.7, 39.93], [-0.11, 5.91, 39.62], [-0.9, 7.04, 37.56], [-1.19, 3.86, 37.15], [-3.15, 6.65, 36.74], [1.02, 4.34, 34.88], [-0.88, 7.08, 34.37], [-1.15, 3.74, 33.98], [-2.14, 5.17, 32.34], [1.0, 4.2, 31.76], [-0.69, 6.49, 30.8], [2.04, 2.87, 43.09], [-1.73, 11.78, 42.84], [3.07, 4.99, 42.47], [-2.91, 9.88, 40.48], [1.88, 3.12, 39.93], [-1.8, 11.89, 39.62], [4.17, 3.46, 37.56], [-2.88, 9.84, 37.15], [1.92, 3.06, 36.74], [-0.67, 10.28, 34.8], [4.11, 3.43, 34.44], [-2.85, 9.84, 33.8], [-3.81, 10.82, 31.51], [-0.71, 10.48, 31.55], [4.0, 3.53, 31.38], [0.35, 8.85, 43.09], [3.34, 8.2, 42.84], [1.38, 10.97, 42.47], [2.16, 6.29, 40.48], [0.19, 9.09, 39.93], [3.27, 8.3, 39.62], [2.48, 9.43, 37.56], [2.19, 6.25, 37.15], [0.23, 9.04, 36.74], [4.4, 6.64, 34.82], [2.43, 9.42, 34.33], [2.21, 6.22, 33.87], [1.19, 7.62, 32.02], [4.36, 6.6, 31.57], [2.4, 9.72, 31.25]], "largest_force_eV_per_A": 0.049}, "notes_on_the_results": {"warnings": ["Alone, the slab of BAs has states deep in its gap, as a face that isn't fully reconstructed does. Its bare levels, the dipole and the work may therefore be far from a real surface's, and so may the line-up where the crystals hardly bond."]}, "run_times": ["structure search with the learned potential PET-MAD and D3 (228 atoms): 442 s on 16 vCPUs (Intel Xeon).", "r²SCAN+rVV10 potentials and edges of a bulk crystal in our DFT code (2 atoms): 4 s on 16 vCPUs (AMD EPYC).", "HSE06 band edges of a bulk crystal in our DFT code (2 atoms): 8 s on 16 vCPUs (Intel Xeon).", "r²SCAN+rVV10 relaxation of a slab in our DFT code, 3 runs (60 to 228 atoms): 88 to 908 s each on 16 vCPUs (Intel Xeon).", "r²SCAN+rVV10 single point of a slab in our DFT code (228 atoms): 598 s on 60 vCPUs (Intel Xeon).", "r²SCAN+rVV10 single point of a slab in our DFT code, 2 runs (60 to 168 atoms): 103 to 463 s each on 16 vCPUs (Intel Xeon)."]}